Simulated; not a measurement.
{"material": "Pnma SrCaGe(001) on R-3c Al₂O₃(0001)", "family": "junctions of semiconductors and insulators", "design": {"substrate": "Al2O3", "film": "SrCaGe", "fit": 1}, "method": "One abrupt interface between two stoichiometric slabs in vacuum, at 0 K, with the film strained to the substrate. Indices are on the axes of each space group's standard setting. Each crystal was relaxed beforehand in r²SCAN+rVV10 in VASP. The learned potential PET-MAD ranked its faces and endings, and with D3 chose the arrangement, and but for magnetic metals and some other magnets set the film's thinning and inner displacements and each slab's far face, which DFT holds as they are. r²SCAN+rVV10 in our DFT code (PAW, 480 eV, dipole correction) relaxed up to 6 Å on each side of the interface, and the same atoms of each slab alone, for up to three pairs of endings. The values are those of the pair with the highest work of separation less the cost of its two cuts, which is the potential's less what the bare slabs gain in DFT. Band edges are those of the unstrained bulk crystals in HSE06, plus any spin–orbit shift from r²SCAN in VASP, lined up by the atoms' potentials in each slab's middle, and followed to the interface along any field there.", "check_against_measurements": {"summary": "The valence offsets were compared with published measurements on 103 pairs, whatever face was measured, and the conduction offsets on 40, many of them derived from measured gaps. They were 0.91 and 0.93 eV off (root mean square). Half of the valence offsets were within 0.38 eV, but 19 missed by over 1 eV, and the worst by 3.9 eV. Sorted afterwards, those with a face that is said to be made neutral by a partly filled plane, or with a warning of a field, did no better than predicting no change, and those with a gap of over 6 eV were about 1.2 eV off. The work and the dipole are unchecked. About a fifth of the library was added after this comparison: most of its magnets, ordered alloys and semimetals, every crystal of over 24 atoms, and those with Pr, Nd or a noble gas.", "properties": {"valence offset": {"bar": "missed, with a mean error in a change of 0.92 eV, against a bar of 0.35 and 1.76 for predicting no change", "least_change_taken_as_resolved": "0.95 eV"}, "conduction offset": {"bar": "missed, with a mean error in a change of 0.70 eV, against a bar of 0.35 and 1.42 for predicting no change", "least_change_taken_as_resolved": "0.95 eV"}}}, "known_limit": "Our DFT code often warns that a k-mesh, which is shifted off Γ, lacks the crystal's symmetry. For 107 bulk crystals with that warning, the HSE06 gaps were within 0.1 eV of VASP's. Its effect on the slabs is untested.", "warnings": ["Nothing tests how far the two crystals would react in time, or whether this interface could be grown. Other faces, endings or oxygen contents can give very different values."], "caution": "Some of these results are doubtful; see the notes after them.", "substrate": {"formula": "Al2O3", "space_group": "R-3c", "lattice_lengths_A": [4.749, 4.749, 12.952], "face": "(0001)", "cells_in_the_ending": 1, "outer_planes_before_relaxing": "Al, O₃ at 0.8 Å, Al at 1.7 Å, Al at 2.2 Å", "on_the_relaxed_bare_face": "each element's outermost atom lies at a depth of 0.0 Å for Al and 0.2 Å for O", "hse06_gap_eV": 8.2, "r2scan_rvv10_gap_without_spin_orbit_coupling_eV": 7.18, "spin_orbit_coupling_included": false, "bare_ionisation_energy_eV": 7.6, "bare_electron_affinity_eV": -0.59}, "film": {"formula": "SrCaGe", "space_group": "Pnma", "lattice_lengths_A": [8.089, 4.923, 9.116], "face": "(001)", "cells_in_the_ending": 1, "outer_planes_before_relaxing": "Sr, CaGe at 0.8 Å, CaGe at 2.5 Å", "on_the_relaxed_bare_face": "each element's outermost atom lies at a depth of 0.0 Å for Sr, 0.9 Å for Ge and 0.9 Å for Ca", "note": "The lattice lengths are the unstrained crystal's, and the bare levels the strained film's.", "hse06_gap_eV": 0.86, "r2scan_rvv10_gap_without_spin_orbit_coupling_eV": 0.73, "spin_orbit_coupling_included": true, "bare_ionisation_energy_eV": 2.62, "bare_electron_affinity_eV": 1.76}, "fit": "1 cell of SrCaGe(001) on 2 of Al₂O₃(0001), with [010] along [1-210], in 39.1 Å² and 110 atoms; the film is strained by +1.7% and −3.5% in the plane and +1.1% along its normal", "values": {"valence_offset_eV": 6.23, "conduction_offset_eV": -1.11, "work_of_separation_J_per_m2": 2.03, "shortest_distance_across_A": 2.35, "interface_dipole_eV": 1.25, "alignment": "straddling (type I), with the lower conduction edge in SrCaGe and the higher valence edge in SrCaGe"}, "standard_errors": {}, "definitions": {"valence_offset_eV": "The film's valence edge less the substrate's.", "conduction_offset_eV": "The film's conduction edge less the substrate's.", "work_of_separation_J_per_m2": "The energy to part the interface into two relaxed slabs, with the film still strained.", "shortest_distance_across_A": "The shortest distance between an atom of the substrate and one of the film.", "interface_dipole_eV": "How far joining raises the film's levels against the substrate's, from where a common vacuum level puts them."}, "search": ["the learned potential PET-MAD, with D3's dispersion, relaxed 32 placings, and has a work of separation of 2.13 J/m² for this one", "Al₂O₃ ends, before relaxing and in one cell of its face, in Al, O₃ at 0.8 Å, Al at 1.7 Å, Al at 2.2 Å", "SrCaGe ends, before relaxing and in one cell of its face, in Sr, CaGe at 0.8 Å, CaGe at 2.5 Å"], "other_endings": [], "bonding": "shortest distance across 2.35 Å (Ge–Al, the film's atom first); contacts within 1.17 times their covalent radii and 0.7 Å of both atoms' shortest: Ge–Al 2.6 per nm² at 2.35 Å, Sr–O 7.7 per nm² at 2.51–2.99 Å, Ca–O 5.1 per nm² at 2.63–2.70 Å", "structure": {"cell_A": [[4.749, 0.0, 0.0], [0.0, 8.226, 0.0], [0.0, 0.0, 53.76]], "symbols": "Al O O O Al Al O O O Al Al O O O Al Al O O O Al Al O O O Al Al O O O Al Al O O O Al Al O O O Al Al O O O Al Al O O O Al Al O O O Al Al O O O Al Al O O O Al Al O O O Al Al O O O Al Al O O O Al Sr Ge Ca Ca Ge Sr Sr Ge Ca Ca Ge Sr Sr Ge Ca Ca Ge Sr Sr Ge Ca Ca Ge Sr Sr Ge Ca Ca Ge Sr", "substrate_atoms": 80, "positions_from_the_learned_potential_A": [[0.0, 2.74, 7.44], [0.8, 1.27, 7.63], [0.87, 4.17, 7.63], [3.07, 2.78, 7.63], [2.37, 1.37, 8.52], [2.37, 4.11, 8.78], [1.64, 0.09, 9.78], [3.85, 1.37, 9.78], [1.63, 2.65, 9.78], [0.0, 2.74, 10.65], [2.37, 1.37, 11.11], [0.73, 4.0, 11.96], [3.29, 2.74, 11.96], [0.73, 1.48, 11.96], [2.37, 4.11, 12.8], [0.0, 2.74, 13.28], [1.65, 2.85, 14.12], [3.83, 4.11, 14.12], [4.02, 1.26, 14.12], [2.37, 1.37, 14.95], [0.0, 0.0, 15.44], [3.1, 2.63, 16.27], [0.92, 1.37, 16.27], [3.1, 0.11, 16.27], [4.75, 2.74, 17.11], [2.37, 1.37, 17.6], [4.02, 1.48, 18.43], [1.45, 2.74, 18.43], [4.02, 4.0, 18.43], [2.39, 4.15, 19.27], [0.0, 2.74, 19.62], [0.73, 1.43, 20.75], [0.88, 4.05, 20.67], [3.22, 2.81, 20.7], [2.42, 1.32, 21.66], [4.75, 8.18, 21.96], [1.6, 0.1, 22.75], [3.89, 1.33, 22.81], [1.68, 2.74, 22.82], [0.04, 2.7, 22.17], [2.38, 6.86, 7.44], [3.18, 5.38, 7.63], [3.25, 0.06, 7.63], [0.7, 6.89, 7.63], [0.0, 5.48, 8.52], [0.0, 8.23, 8.78], [4.01, 4.2, 9.78], [1.48, 5.48, 9.78], [4.01, 6.76, 9.78], [2.37, 6.85, 10.65], [4.75, 5.48, 11.11], [3.1, 8.11, 11.96], [0.92, 6.85, 11.96], [3.1, 5.6, 11.96], [4.75, 8.23, 12.8], [2.37, 6.85, 13.28], [4.02, 6.97, 14.12], [1.45, 8.23, 14.12], [1.65, 5.37, 14.12], [4.75, 5.48, 14.95], [2.37, 4.11, 15.44], [0.73, 6.74, 16.27], [3.29, 5.48, 16.27], [0.73, 4.22, 16.27], [2.37, 6.85, 17.11], [0.0, 5.48, 17.6], [1.65, 5.6, 18.43], [3.83, 6.85, 18.43], [1.65, 8.11, 18.43], [4.73, 8.19, 19.27], [2.38, 6.87, 19.77], [3.11, 5.36, 20.58], [3.3, 0.03, 20.59], [0.73, 6.99, 20.59], [4.75, 5.54, 21.6], [2.4, 4.18, 21.94], [4.01, 4.17, 22.73], [1.51, 5.5, 22.73], [4.0, 6.77, 22.72], [2.39, 6.9, 23.46], [2.46, 4.41, 46.32], [0.08, 2.63, 45.48], [0.08, 7.86, 45.46], [2.46, 1.79, 43.97], [2.46, 6.9, 43.78], [0.08, 4.63, 43.05], [0.08, 0.49, 41.74], [2.46, 2.83, 41.09], [2.45, 5.98, 40.73], [0.08, 3.53, 39.41], [0.08, 6.67, 39.05], [2.45, 0.81, 38.43], [2.46, 4.92, 37.11], [0.08, 2.56, 36.48], [0.08, 7.64, 36.12], [2.46, 1.86, 34.8], [2.46, 6.94, 34.44], [0.08, 4.59, 33.82], [0.08, 0.47, 32.49], [2.46, 2.83, 31.88], [2.45, 5.98, 31.52], [0.08, 3.53, 30.2], [0.08, 6.67, 29.83], [2.46, 0.82, 29.12], [2.47, 4.76, 27.97], [0.08, 2.6, 27.11], [0.08, 7.87, 27.04], [2.45, 1.62, 24.96], [2.46, 6.88, 25.83], [0.12, 4.96, 24.9]], "relaxed_positions_A": [[0.0, 2.74, 7.44], [0.8, 1.27, 7.63], [0.87, 4.17, 7.63], [3.07, 2.78, 7.63], [2.37, 1.37, 8.52], [2.37, 4.11, 8.78], [1.64, 0.09, 9.78], [3.85, 1.37, 9.78], [1.63, 2.65, 9.78], [0.0, 2.74, 10.65], [2.37, 1.37, 11.11], [0.73, 4.0, 11.96], [3.29, 2.74, 11.96], [0.73, 1.48, 11.96], [2.37, 4.11, 12.8], [0.0, 2.74, 13.28], [1.65, 2.85, 14.12], [3.83, 4.11, 14.12], [4.02, 1.26, 14.12], [2.37, 1.37, 14.95], [0.0, 0.0, 15.44], [3.1, 2.63, 16.27], [0.92, 1.37, 16.27], [3.1, 0.11, 16.27], [4.75, 2.74, 17.11], [2.37, 1.37, 17.6], [4.02, 1.48, 18.43], [1.45, 2.74, 18.43], [4.02, 4.0, 18.43], [2.38, 4.14, 19.31], [0.0, 2.75, 19.64], [0.72, 1.41, 20.73], [0.89, 4.06, 20.66], [3.2, 2.82, 20.67], [2.41, 1.32, 21.66], [4.75, 8.16, 21.98], [1.6, 0.08, 22.74], [3.89, 1.31, 22.79], [1.7, 2.73, 22.8], [0.05, 2.69, 22.23], [2.38, 6.86, 7.44], [3.18, 5.38, 7.63], [3.25, 0.06, 7.63], [0.7, 6.89, 7.63], [0.0, 5.48, 8.52], [0.0, 8.23, 8.78], [4.01, 4.2, 9.78], [1.48, 5.48, 9.78], [4.01, 6.76, 9.78], [2.37, 6.85, 10.65], [4.75, 5.48, 11.11], [3.1, 8.11, 11.96], [0.92, 6.85, 11.96], [3.1, 5.6, 11.96], [4.75, 8.23, 12.8], [2.37, 6.85, 13.28], [4.02, 6.97, 14.12], [1.45, 8.23, 14.12], [1.65, 5.37, 14.12], [4.75, 5.48, 14.95], [2.37, 4.11, 15.44], [0.73, 6.74, 16.27], [3.29, 5.48, 16.27], [0.73, 4.22, 16.27], [2.37, 6.85, 17.11], [0.0, 5.48, 17.6], [1.65, 5.6, 18.43], [3.83, 6.85, 18.43], [1.65, 8.11, 18.43], [4.73, 8.2, 19.3], [2.38, 6.87, 19.79], [3.11, 5.36, 20.58], [3.3, 0.03, 20.58], [0.72, 6.98, 20.58], [4.75, 5.54, 21.62], [2.4, 4.18, 21.96], [4.01, 4.17, 22.72], [1.51, 5.5, 22.73], [3.98, 6.76, 22.72], [2.38, 6.89, 23.5], [2.46, 4.4, 46.37], [0.08, 2.62, 45.52], [0.08, 7.85, 45.51], [2.46, 1.78, 44.02], [2.46, 6.89, 43.83], [0.09, 4.61, 43.1], [0.08, 0.48, 41.79], [2.46, 2.82, 41.14], [2.46, 5.96, 40.78], [0.08, 3.52, 39.46], [0.08, 6.66, 39.09], [2.46, 0.8, 38.48], [2.46, 4.91, 37.15], [0.08, 2.55, 36.53], [0.09, 7.63, 36.17], [2.46, 1.85, 34.85], [2.46, 6.93, 34.49], [0.09, 4.57, 33.87], [0.08, 0.46, 32.54], [2.46, 2.82, 31.92], [2.46, 5.96, 31.56], [0.08, 3.52, 30.24], [0.08, 6.66, 29.88], [2.46, 0.81, 29.2], [2.47, 4.78, 28.02], [0.09, 2.59, 27.14], [0.08, 7.84, 27.1], [2.45, 1.63, 25.07], [2.46, 6.88, 25.86], [0.11, 4.96, 24.95]], "largest_force_eV_per_A": 0.035}, "notes_on_the_results": {"warnings": ["The slab of Al₂O₃ carries a field, by which its levels are put 0.26 eV lower at the interface than in its middle. The values are less sure for that.", "The joined cell has rearranged, moving an atom of Al in Al₂O₃ by 1.4 Å, and another search could end elsewhere."]}, "run_times": ["structure search with the learned potential PET-MAD and D3 (110 atoms): 270 s on 16 vCPUs (AMD EPYC).", "r²SCAN+rVV10 potentials and edges of a bulk crystal in our DFT code, 2 runs (10 to 12 atoms): 8 to 16 s each on 16 vCPUs (AMD EPYC).", "HSE06 band edges of a bulk crystal in our DFT code, 2 runs (10 to 12 atoms): 9 to 20 s each on 16 vCPUs (AMD EPYC, Intel Xeon).", "r²SCAN+rVV10 relaxation of a slab in our DFT code, 3 runs (30 to 110 atoms): 25 to 155 s each on 16 vCPUs (AMD EPYC).", "r²SCAN+rVV10 single point of a slab in our DFT code, 3 runs (30 to 110 atoms): 31 to 125 s each on 16 vCPUs (AMD EPYC)."]}